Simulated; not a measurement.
{"series": "Selective deposition: each precursor on a layer of SiMe(NMe₂)₃ [tris(dimethylamino)(methyl)silane] on bare W(110)", "what_changes": "the precursor", "about": "These values are gathered from the members' own records, and the series may have further members that aren't given here. A pair of members is compared in the methods that have both. The methods disagree on it if two put it in opposite orders, each by more than any stated margin, and it's otherwise too close to tell if one is within that margin. Signs are counted likewise. A percentage is null where the mean size is within the margin. Agreement between methods doesn't show that they're right.", "quantities": [{"quantity": "the whole precursor's adsorption energy on the full layer, in eV", "methods_and_checks": ["Plane-wave PAW DFT on slabs in the DFT code. Learned potentials proposed the structures, r²SCAN+rVV10 converged them, and any other method is a single point on those. Energies have no zero-point terms. Each member has the fastest of its searched reactions, by transition-state theory at 250 °C and 10 Pa, so the sort can change along the series. A product can fall back until its by-product leaves, or until a further step uses it up, which is assumed to take a second. An H atom that splits off an arriving molecule on a metal is assumed not to return. The layer is one packing in a small periodic cell, on an ideal slab, and a missing molecule repeats in every cell. A real layer has a range of gaps, and boundaries and dirt, and can spread aside to make room. A co-reactant can also change it, as by hydrolysing a silane's remaining ligands. So these numbers don't say whether a real film grows. No barrier in a layer has been checked against a measurement. Forty cases on layers were searched again, from another seed and with twice the effort. In r²SCAN+rVV10, 76 bound states moved by 0.06 eV on average (5% of the binding), and three were lower by 0.2 to 0.9 eV. 126 reactions' tops moved by 0.15 eV (13% of their mean distance from the gas's level): 12 were lower by 0.2 to 1.3 eV, and 14 higher by 0.2 to 1.0. So the fastest rate at 250 °C moved over a hundredfold on 17 of 75 faces. Both searches share their potentials and their rules for sites, and can miss the same path. These are calculated steps on ideal slabs, and no forecast of whether or where a film grows, even where the methods agree. A rule that we built on such steps called 22 of 50 published cases of selective deposition rightly (44%), where always saying “no selectivity” gets 25."], "members": [{"member": "Hf(NMe₂)₄ [tetrakis(dimethylamido)hafnium]", "r²SCAN+rVV10": -0.93, "rev-vdW-DF2": -0.8, "optB88-vdW": -1.08}, {"member": "HfCl₄ [hafnium tetrachloride]", "r²SCAN+rVV10": -0.48, "rev-vdW-DF2": -0.4, "optB88-vdW": -0.58}, {"member": "MoCl₅ [molybdenum pentachloride]", "r²SCAN+rVV10": -3.45, "rev-vdW-DF2": -2.88, "optB88-vdW": -2.8}], "agreement": {"margin": 0.1, "all methods": {"on_each_member's_sign": {"agree": 3, "disagree": 0}, "on_each_pair's_order": {"agree": 3, "disagree": 0}}, "rev-vdW-DF2 against r²SCAN+rVV10": {"on_each_member's_sign": {"agree": 3, "disagree": 0}, "on_each_pair's_order": {"agree": 3, "disagree": 0}, "mean_difference": 0.26, "mean_absolute_difference_as_percent_of_the_mean_size": 16.0, "mean_absolute_difference_in_changes_between_members_as_percent_of_their_mean_size": 16.5}, "optB88-vdW against r²SCAN+rVV10": {"on_each_member's_sign": {"agree": 3, "disagree": 0}, "on_each_pair's_order": {"agree": 3, "disagree": 0}, "mean_difference": 0.133, "mean_absolute_difference_as_percent_of_the_mean_size": 18.5, "mean_absolute_difference_in_changes_between_members_as_percent_of_their_mean_size": 26.9}}}, {"quantity": "the energy of the fastest reaction's top on the full layer, from the reactants, in eV"}, {"quantity": "the whole precursor's adsorption energy on the layer with one molecule missing, in eV", "methods_and_checks": ["Plane-wave PAW DFT on slabs in the DFT code. Learned potentials proposed the structures, r²SCAN+rVV10 converged them, and any other method is a single point on those. Energies have no zero-point terms. Each member has the fastest of its searched reactions, by transition-state theory at 250 °C and 10 Pa, so the sort can change along the series. A product can fall back until its by-product leaves, or until a further step uses it up, which is assumed to take a second. An H atom that splits off an arriving molecule on a metal is assumed not to return. The layer is one packing in a small periodic cell, on an ideal slab, and a missing molecule repeats in every cell. A real layer has a range of gaps, and boundaries and dirt, and can spread aside to make room. A co-reactant can also change it, as by hydrolysing a silane's remaining ligands. So these numbers don't say whether a real film grows. No barrier in a layer has been checked against a measurement. Forty cases on layers were searched again, from another seed and with twice the effort. In r²SCAN+rVV10, 76 bound states moved by 0.06 eV on average (5% of the binding), and three were lower by 0.2 to 0.9 eV. 126 reactions' tops moved by 0.15 eV (13% of their mean distance from the gas's level): 12 were lower by 0.2 to 1.3 eV, and 14 higher by 0.2 to 1.0. So the fastest rate at 250 °C moved over a hundredfold on 17 of 75 faces. Both searches share their potentials and their rules for sites, and can miss the same path. These are calculated steps on ideal slabs, and no forecast of whether or where a film grows, even where the methods agree. A rule that we built on such steps called 22 of 50 published cases of selective deposition rightly (44%), where always saying “no selectivity” gets 25."], "members": [{"member": "Hf(NMe₂)₄ [tetrakis(dimethylamido)hafnium]", "r²SCAN+rVV10": -2.25, "rev-vdW-DF2": -1.65, "optB88-vdW": -1.7}, {"member": "HfCl₄ [hafnium tetrachloride]", "r²SCAN+rVV10": -3.25, "rev-vdW-DF2": -2.86, "optB88-vdW": -2.94}, {"member": "MoCl₅ [molybdenum pentachloride]", "r²SCAN+rVV10": -6.91, "rev-vdW-DF2": -6.39, "optB88-vdW": -6.33}], "agreement": {"margin": 0.1, "all methods": {"on_each_member's_sign": {"agree": 3, "disagree": 0}, "on_each_pair's_order": {"agree": 3, "disagree": 0}}, "rev-vdW-DF2 against r²SCAN+rVV10": {"on_each_member's_sign": {"agree": 3, "disagree": 0}, "on_each_pair's_order": {"agree": 3, "disagree": 0}, "mean_difference": 0.503, "mean_absolute_difference_as_percent_of_the_mean_size": 12.2, "mean_absolute_difference_in_changes_between_members_as_percent_of_their_mean_size": 4.5}, "optB88-vdW against r²SCAN+rVV10": {"on_each_member's_sign": {"agree": 3, "disagree": 0}, "on_each_pair's_order": {"agree": 3, "disagree": 0}, "mean_difference": 0.48, "mean_absolute_difference_as_percent_of_the_mean_size": 11.6, "mean_absolute_difference_in_changes_between_members_as_percent_of_their_mean_size": 5.8}}}, {"quantity": "the energy of the fastest reaction's top on the layer with one molecule missing, from the reactants, in eV"}]}